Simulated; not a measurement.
{"series": "Ir clusters on bare β-Si₃N₄(0001)", "what_changes": "the number of atoms", "about": "These values are gathered from the members' own records, and the series may have further members that aren't given here. A pair of members is compared in the methods that have both. The methods disagree on it if two put it in opposite orders, each by more than any stated margin, and it's otherwise too close to tell if one is within that margin. Signs are counted likewise. A percentage is null where the mean size is within the margin. Agreement between methods doesn't show that they're right.", "quantities": [{"quantity": "heaped less flat, for the whole cluster (positive if flat is lower), in eV", "methods_and_checks": ["Slab DFT in our DFT code, on the lowest flat and heaped clusters that a search with learned potentials and DFT found. Each semilocal method relaxed those, and any hybrid's or VASP's values are single points. A positive binding is a gain. One that breaks or much stretches a bond of the slab counts as reacted, and is used only where no other was found, or where most clusters react. A cluster is heaped if an atom sits on top of others, or stands over 1.2 Å above one and clearly further from the slab, so an upright one counts. Any other is called flat, and can be tilted, puckered or even three-dimensional. Either may be a saddle. This method missed our own marks against measurements. In r²SCAN+rVV10, dimers' binding on metals had a median error of 47% (0.09 eV; always guessing the measured median gives 34%), too strong in 6 of 14, with the right sign in 10 of 11 changes over 0.1 eV. Lone atoms' binding, nearly all on metals, had a median error of 26% (0.53 eV; always guessing the measured median gives 15%), too strong in 21 of 26, with the right sign in 48 of 62 changes over 0.1 eV. Whether the flat cluster of six is the lower gave the observed wetting in 50 of 59 pairs, and wrongly said 'wets' in 9 and 'does not wet' in 0, while guessing that metals alone are wetted gets 50. No nitride, silica or passivated face was among these. The search can miss a form's lowest cluster, and the slab, its mesh or a sheet's cell can be too small. A search of twice the effort from another seed, on 25 random pairs whose surface mostly stays intact, ended over 0.1 eV lower for 8 of 129 structures and as much higher for 1 (by at most 1.2 eV, or 11% of that one's binding against free atoms). It found 6 forms that the first hadn't, and missed 3. With a denser mesh (and a metal one layer thicker) or a wider sheet, the binding per atom of 12 clusters of four against free atoms moved by at most 0.09 eV (2%). Heaped less flat moved by at most 0.11 eV (10% of its mean size), but for one case whose new search missed the lowest heap, by 2.0 eV."], "members": [{"member": "2 atoms", "r²SCAN+rVV10": 4.05, "PBEsol": 4.73, "rev-vdW-DF2": 4.23, "HSE06+D3(BJ)": 4.03}, {"member": "3 atoms", "r²SCAN+rVV10": 2.14, "PBEsol": 2.0, "rev-vdW-DF2": 2.02}, {"member": "4 atoms", "r²SCAN+rVV10": 0.01, "PBEsol": 0.03, "rev-vdW-DF2": 0.01, "HSE06+D3(BJ)": 0.19}, {"member": "5 atoms", "note": "Its flat form's atoms differ in height by 0.9 Å, so that form isn't a level layer.", "r²SCAN+rVV10": 0.11, "PBEsol": 0.19, "rev-vdW-DF2": 0.14}, {"member": "6 atoms", "note": "Its own record lists doubts.", "r²SCAN+rVV10": 0.21, "PBEsol": -0.02, "rev-vdW-DF2": 0.01, "HSE06+D3(BJ)": 0.88}], "agreement": {"margin": 0.05, "all methods": {"on_each_member's_sign": {"agree": 3, "disagree": 0, "too_close_to_tell": 2}, "on_each_pair's_order": {"agree": 8, "disagree": 1, "too_close_to_tell": 1}}, "PBEsol against r²SCAN+rVV10": {"on_each_member's_sign": {"agree": 3, "disagree": 0, "too_close_to_tell": 2}, "on_each_pair's_order": {"agree": 8, "disagree": 1, "too_close_to_tell": 1}, "mean_difference": 0.082, "mean_absolute_difference_as_percent_of_the_mean_size": 17.6, "mean_absolute_difference_in_changes_between_members_as_percent_of_their_mean_size": 20.2}, "rev-vdW-DF2 against r²SCAN+rVV10": {"on_each_member's_sign": {"agree": 3, "disagree": 0, "too_close_to_tell": 2}, "on_each_pair's_order": {"agree": 8, "disagree": 1, "too_close_to_tell": 1}, "mean_difference": -0.022, "mean_absolute_difference_as_percent_of_the_mean_size": 8.1, "mean_absolute_difference_in_changes_between_members_as_percent_of_their_mean_size": 9.0}, "HSE06+D3(BJ) against r²SCAN+rVV10": {"on_each_member's_sign": {"agree": 2, "disagree": 0, "too_close_to_tell": 1}, "on_each_pair's_order": {"agree": 3, "disagree": 0}, "mean_difference": 0.277, "mean_absolute_difference_as_percent_of_the_mean_size": 20.4, "mean_absolute_difference_in_changes_between_members_as_percent_of_their_mean_size": 17.1}}}, {"quantity": "binding of the last atom, against a lone adatom, in eV", "methods_and_checks": ["Slab DFT in our DFT code, on the lowest flat and heaped clusters that a search with learned potentials and DFT found. Each semilocal method relaxed those, and any hybrid's or VASP's values are single points. A positive binding is a gain. One that breaks or much stretches a bond of the slab counts as reacted, and is used only where no other was found, or where most clusters react. A cluster is heaped if an atom sits on top of others, or stands over 1.2 Å above one and clearly further from the slab, so an upright one counts. Any other is called flat, and can be tilted, puckered or even three-dimensional. Either may be a saddle. This method missed our own marks against measurements. In r²SCAN+rVV10, dimers' binding on metals had a median error of 47% (0.09 eV; always guessing the measured median gives 34%), too strong in 6 of 14, with the right sign in 10 of 11 changes over 0.1 eV. Lone atoms' binding, nearly all on metals, had a median error of 26% (0.53 eV; always guessing the measured median gives 15%), too strong in 21 of 26, with the right sign in 48 of 62 changes over 0.1 eV. Whether the flat cluster of six is the lower gave the observed wetting in 50 of 59 pairs, and wrongly said 'wets' in 9 and 'does not wet' in 0, while guessing that metals alone are wetted gets 50. No nitride, silica or passivated face was among these. The search can miss a form's lowest cluster, and the slab, its mesh or a sheet's cell can be too small. A search of twice the effort from another seed, on 25 random pairs whose surface mostly stays intact, ended over 0.1 eV lower for 8 of 129 structures and as much higher for 1 (by at most 1.2 eV, or 11% of that one's binding against free atoms). It found 6 forms that the first hadn't, and missed 3. With a denser mesh (and a metal one layer thicker) or a wider sheet, the binding per atom of 12 clusters of four against free atoms moved by at most 0.09 eV (2%). Heaped less flat moved by at most 0.11 eV (10% of its mean size), but for one case whose new search missed the lowest heap, by 2.0 eV."], "members": [{"member": "2 atoms", "r²SCAN+rVV10": 0.75, "PBEsol": 0.65, "rev-vdW-DF2": 0.8, "HSE06+D3(BJ)": 0.6}, {"member": "3 atoms", "r²SCAN+rVV10": 0.67, "PBEsol": 0.26, "rev-vdW-DF2": 0.51}, {"member": "4 atoms", "r²SCAN+rVV10": -0.36, "PBEsol": -0.31, "rev-vdW-DF2": -0.3}, {"member": "5 atoms", "note": "Its flat form's atoms differ in height by 0.9 Å, so that form isn't a level layer.", "r²SCAN+rVV10": -0.19, "PBEsol": -0.01, "rev-vdW-DF2": 0.02}, {"member": "6 atoms", "note": "Its own record lists doubts.", "r²SCAN+rVV10": 0.71, "PBEsol": 0.2, "rev-vdW-DF2": 0.47}], "agreement": {"margin": 0.05, "all methods": {"on_each_member's_sign": {"agree": 4, "disagree": 0, "too_close_to_tell": 1}, "on_each_pair's_order": {"agree": 8, "disagree": 0, "too_close_to_tell": 2}}, "PBEsol against r²SCAN+rVV10": {"on_each_member's_sign": {"agree": 4, "disagree": 0, "too_close_to_tell": 1}, "on_each_pair's_order": {"agree": 8, "disagree": 0, "too_close_to_tell": 2}, "mean_difference": -0.158, "mean_absolute_difference_as_percent_of_the_mean_size": 46.6, "mean_absolute_difference_in_changes_between_members_as_percent_of_their_mean_size": 59.0}, "rev-vdW-DF2 against r²SCAN+rVV10": {"on_each_member's_sign": {"agree": 4, "disagree": 0, "too_close_to_tell": 1}, "on_each_pair's_order": {"agree": 8, "disagree": 0, "too_close_to_tell": 2}, "mean_difference": -0.016, "mean_absolute_difference_as_percent_of_the_mean_size": 26.9, "mean_absolute_difference_in_changes_between_members_as_percent_of_their_mean_size": 35.9}}}, {"quantity": "energy per atom over the bulk metal, in eV", "methods_and_checks": ["Slab DFT in our DFT code, on the lowest flat and heaped clusters that a search with learned potentials and DFT found. Each semilocal method relaxed those, and any hybrid's or VASP's values are single points. A positive binding is a gain. One that breaks or much stretches a bond of the slab counts as reacted, and is used only where no other was found, or where most clusters react. A cluster is heaped if an atom sits on top of others, or stands over 1.2 Å above one and clearly further from the slab, so an upright one counts. Any other is called flat, and can be tilted, puckered or even three-dimensional. Either may be a saddle. This method missed our own marks against measurements. In r²SCAN+rVV10, dimers' binding on metals had a median error of 47% (0.09 eV; always guessing the measured median gives 34%), too strong in 6 of 14, with the right sign in 10 of 11 changes over 0.1 eV. Lone atoms' binding, nearly all on metals, had a median error of 26% (0.53 eV; always guessing the measured median gives 15%), too strong in 21 of 26, with the right sign in 48 of 62 changes over 0.1 eV. Whether the flat cluster of six is the lower gave the observed wetting in 50 of 59 pairs, and wrongly said 'wets' in 9 and 'does not wet' in 0, while guessing that metals alone are wetted gets 50. No nitride, silica or passivated face was among these. The search can miss a form's lowest cluster, and the slab, its mesh or a sheet's cell can be too small. A search of twice the effort from another seed, on 25 random pairs whose surface mostly stays intact, ended over 0.1 eV lower for 8 of 129 structures and as much higher for 1 (by at most 1.2 eV, or 11% of that one's binding against free atoms). It found 6 forms that the first hadn't, and missed 3. With a denser mesh (and a metal one layer thicker) or a wider sheet, the binding per atom of 12 clusters of four against free atoms moved by at most 0.09 eV (2%). Heaped less flat moved by at most 0.11 eV (10% of its mean size), but for one case whose new search missed the lowest heap, by 2.0 eV."], "members": [{"member": "2 atoms", "r²SCAN+rVV10": 1.19, "PBEsol": 1.19, "rev-vdW-DF2": 1.09}, {"member": "3 atoms", "r²SCAN+rVV10": 1.1, "PBEsol": 1.21, "rev-vdW-DF2": 1.06}, {"member": "4 atoms", "r²SCAN+rVV10": 1.31, "PBEsol": 1.36, "rev-vdW-DF2": 1.24}, {"member": "5 atoms", "note": "Its flat form's atoms differ in height by 0.9 Å, so that form isn't a level layer.", "r²SCAN+rVV10": 1.4, "PBEsol": 1.39, "rev-vdW-DF2": 1.29}, {"member": "6 atoms", "note": "Its own record lists doubts.", "r²SCAN+rVV10": 1.31, "PBEsol": 1.38, "rev-vdW-DF2": 1.24}], "agreement": {"margin": 0.04, "all methods": {"on_each_member's_sign": {"agree": 5, "disagree": 0}, "on_each_pair's_order": {"agree": 6, "disagree": 0, "too_close_to_tell": 4}}, "PBEsol against r²SCAN+rVV10": {"on_each_member's_sign": {"agree": 5, "disagree": 0}, "on_each_pair's_order": {"agree": 6, "disagree": 0, "too_close_to_tell": 4}, "mean_difference": 0.044, "mean_absolute_difference_as_percent_of_the_mean_size": 3.8, "mean_absolute_difference_in_changes_between_members_as_percent_of_their_mean_size": 43.1}, "rev-vdW-DF2 against r²SCAN+rVV10": {"on_each_member's_sign": {"agree": 5, "disagree": 0}, "on_each_pair's_order": {"agree": 8, "disagree": 0, "too_close_to_tell": 2}, "mean_difference": -0.078, "mean_absolute_difference_as_percent_of_the_mean_size": 6.2, "mean_absolute_difference_in_changes_between_members_as_percent_of_their_mean_size": 23.6}}}]}